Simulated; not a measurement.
{"formula": "MgTi2In2", "space_group": "P4/mbm", "property": "magnetic ordering temperature, exchange couplings and magnons", "method": {"name": "r²SCAN linear response, with a classical Monte Carlo", "program": "The DFT code and UppASD 6.0.2"}, "notes": ["The spins are turned slightly, with all the electrons free to relax, and the energy is mapped on E = −Σ J e·e over pairs of unit vectors, so a positive J favours parallel spins.", "The model leaves out anisotropy, which can hold a collinear order against a small gain.", "The Curie–Weiss temperature is much rougher than an ordering temperature, and can have the wrong sign where couplings compete.", "A coupling's neighbours are the number of such pairs that an atom of its first site has, on average.", "The remaining notes are on the crystal's structure and ground state.", "r²SCAN can give a metal moments that are too large, or that the real one lacks, and can choose the wrong order."], "caution": "Some of these results are doubtful; see the notes after them.", "structure": {"cell": {"a": 7.701, "c": 3.509}, "sites": [["Mg", "2a", 0, 0, 0], ["Ti", "4h", 0.1674, 0.6674, 0.5], ["In", "4g", 0.3664, 0.8664, 0]], "relaxed_in": "r²SCAN", "starting_structure": "a guess, made by putting other elements into a structure that a learned potential had relaxed, and scaling its cell"}, "values": {"neel_temperature_K": 333, "mean_field_temperature_K": 587, "curie_weiss_temperature_K": -664, "model_keeps_the_order": false, "magnon_bandwidth_meV": null, "mean_spins_with_what_they_induce_μB": {"Ti": 1.37}, "chief_couplings": [{"pair": "Ti–Ti", "distance_Å": 3.51, "neighbours": 2, "spins": "opposed", "J_meV": -41.5}, {"pair": "Ti–Ti", "distance_Å": 3.65, "neighbours": 1, "spins": "parallel", "J_meV": 16.6}, {"pair": "Ti–Ti", "distance_Å": 4.05, "neighbours": 4, "spins": "opposed", "J_meV": -13.8}, {"pair": "Ti–Ti", "distance_Å": 5.06, "neighbours": 2, "spins": "opposed", "J_meV": 9.6}, {"pair": "Ti–Ti", "distance_Å": 5.73, "neighbours": 2, "spins": "parallel", "J_meV": -7.9}, {"pair": "Ti–Ti", "distance_Å": 6.72, "neighbours": 4, "spins": "opposed", "J_meV": -5.7}, {"pair": "Ti–Ti", "distance_Å": 7.91, "neighbours": 2, "spins": "parallel", "J_meV": -6.9}]}, "ground_state": {"method": "r²SCAN", "program": "dft", "energy_above_hull_meV_per_atom": 167, "magnetic_order": "antiferromagnetic"}, "notes_on_the_results": {"notes": ["The state that began with all its spins parallel has moments of quite other sizes, and lies 54 meV per spin above this order in r²SCAN, which is far less than in the model. So its spins don't follow the model, and none of these values can be relied on.", "In this calculation it is a metal.", "All of one atom's couplings add up to: Ti +151 meV. In such a sum each counts as positive where it favours this order. The model fades them out between 12 and 24 Å, and each sum is of the faded ones, though the chief couplings are given whole. In the model, parallel spins lie 162 meV per spin above this order, with the structure held.", "Cooled in UppASD, the model ends in a spiral or canted state, 0.16 meV per spin below this order. That gain is 0.2% of the cooled state's energy. In that state the Ti–Ti pairs at 3.65 Å that are parallel in this order have a mean cosine of +0.72, and the Ti–Ti pairs at 5.06 Å that are opposed in this order have a mean cosine of −0.72.", "In a classical Monte Carlo (UppASD) the cooled state orders at 333 K, against 587 K in mean field. That state isn't the collinear order that was calculated, but is nearly level with it and has no net moment either, so its temperatures are taken for the crystal's. Couplings that oppose this order cancel 39% of those that favour it. The Monte Carlo's figure is sensitive to errors in that share.", "The response is on a k-mesh of 250 points, with a smearing of 0.1 eV.", "A metal's distant couplings converge slowly. In our test on 142 metals of up to 16 atoms, by the force theorem, a k-mesh 1.5 times as fine, with the couplings faded out by 36 Å, changed the mean-field temperature by a median 1%. It changed those stiffnesses and magnon speeds that we would give as values by a median 3%, and one in ten by over 14%, and it reversed the order's stability against small turns in 9 of the metals.", "The remaining notes are on the crystal's structure and ground state.", "The crystal's relaxation moved far from the starting structure."]}, "run_times": {"this_property": ["r²SCAN single point (20 atoms, 36 k-points, spin-polarised, light settings): 21 s on 4 vCPUs (Intel Xeon).", "r²SCAN single point with exchange couplings (20 atoms, 250 k-points, spin-polarised): 28 min on 16 vCPUs (Intel Xeon).", "UppASD, classical Heisenberg Monte Carlo temperature scan with the model's ground state (8 spins and 4,368 couplings per cell, supercells of some thousands of spins): 16 min on 4 vCPUs (AMD EPYC).", "Together these used 8.6 vCPU-hours."]}}